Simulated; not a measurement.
{"formula": "Rb2MnFeH6", "space_group": "P-3m1", "property": "orbital make-up of the electronic states", "method": {"name": "r²SCAN, with Löwdin's projections of the states", "program": "our DFT code", "known_error": "In our tests on 61 crystals, our DFT code and VASP agreed within 0.05 eV on a centre and 1 point on a share nine times in ten, but another choice of orbitals often changes a share by 10 to 60% of itself, and typically moves a centre by 0.1 eV, or by 0.3 for an early metal's d and 0.7 for a metal's p."}, "notes": ["Our DFT code projects the states on free atoms' orbitals, made orthogonal by Löwdin's method, and our own script averages over energy, so counts and shares are approximate.", "A shell's centre is the mean energy of the middle 80% of its filled states, over all its element's atoms, and its marks are the means around their 10% and 90% points. Its count includes its share of the bonds, so a formally empty shell has one too.", "Energies are from the valence-band top, and states are counted down to −12 eV, or −17 for Rb 4p. A shell may have gaps between its marks, so its centre is a mean and needn't be a level. Weight in a distant band can pull a mark far out, and the centre too.", "The shares of the highest filled and the lowest empty state are means over any states that are degenerate with them. Those within 0.3 eV can differ, since a flatter band nearby can outweigh that state.", "The rest of the states lies in shells that aren't named, such as most elements' outer s, or in no orbital, as between the atoms. Most metals' empty p shells aren't projected on, so their neighbours' counts and shares take in part of that weight.", "These states are calculated without spin–orbit coupling, which would split Rb 4p.", "The remaining notes are on the crystal's structure and ground state.", "r²SCAN can choose the wrong magnetic order, or give one to a crystal that really has none."], "caution": "The crystal's structure or ground state is in some doubt; see the notes after the results.", "values": {"filled_shells": {"Rb 4p": {"electrons_per_atom": 6.0, "centre_eV": -11.92, "lower_mark_eV": -12.1, "upper_mark_eV": -11.8}, "Mn 3d": {"electrons_per_atom": 5.4, "centre_eV": -2.96, "lower_mark_eV": -4.9, "upper_mark_eV": -0.7}, "Fe 3d": {"electrons_per_atom": 7.1, "centre_eV": -0.98, "lower_mark_eV": -4.1, "upper_mark_eV": -0.1}, "H 1s": {"electrons_per_atom": 1.4, "centre_eV": -4.07, "lower_mark_eV": -6.3, "upper_mark_eV": -2.5}}, "shares_within_0.3_eV_of_the_valence_band_top_percent": {"Fe 3d": 87, "Mn 3d": 8, "H 1s": 1, "the rest": 4}, "shares_within_0.3_eV_of_the_conduction_band_bottom_percent": {"Mn 3d": 42, "Fe 3d": 21, "H 1s": 7, "the rest": 30}, "shares_of_the_highest_filled_state_percent": {"Fe 3d": 96, "the rest": 4}, "shares_of_the_lowest_empty_state_percent": {"Fe 3d": 45, "H 1s": 17, "the rest": 38}, "other_spins_edge_below_the_valence_band_top_eV": 0.2, "other_spins_edge_above_the_conduction_band_bottom_eV": 0.05, "top_and_bottom_have_opposite_spins": true}, "structure": {"cell": {"a": 5.996, "c": 4.776}, "sites": [["Rb", "2d", "1/3", "2/3", 0.2756], ["Mn", "1a", 0, 0, 0], ["Fe", "1b", 0, 0, 0.5], ["H", "6i", 0.1277, 0.8723, 0.7006]], "relaxed_in": "r²SCAN", "starting_structure": "a guess, made by putting other elements into another crystal's structure, and relaxing or resizing it with learned potentials"}, "ground_state": {"method": "r²SCAN", "program": "our DFT code", "energy_above_hull_meV_per_atom": 0, "magnetic_order": "ferromagnetic", "kind_of_order_is_decided_in_this_method": false}, "notes_on_the_results": {"notes": ["The highest energy at which Rb 4p holds most of the states is −11.67 eV, and the next band begins 3.85 eV above that.", "The remaining notes are on the crystal's structure and ground state.", "The magnetic order is undecided, since the lowest states are too close to rank with confidence.", "Without a U, the gap in r²SCAN of a compound with moments on an open d shell can be several times too narrow."]}, "run_times": {"this_property": ["Our DFT code, r²SCAN single point with density of states (10 atoms, 150 k-points, 1,452-point k-mesh for the density of states, spin-polarised): 29 s on 16 vCPUs (Intel Xeon)."]}}